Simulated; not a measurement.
{"material": "F-43m BeSe(110) on Pm-3m RbGeI₃(110)", "family": "junctions of semiconductors and insulators", "design": {"substrate": "RbGeI3", "film": "BeSe", "fit": 1}, "method": "One abrupt interface between two stoichiometric slabs in vacuum, at 0 K, with the film strained to the substrate. Indices are on the axes of each space group's standard setting. Each crystal was relaxed beforehand in r²SCAN+rVV10 in VASP. The learned potential PET-MAD ranked its faces and endings, and with D3 chose the arrangement, and but for magnetic metals and some other magnets set the film's thinning and inner displacements and each slab's far face, which DFT holds as they are. r²SCAN+rVV10 in our DFT code (PAW, 480 eV, dipole correction) relaxed up to 6 Å on each side of the interface, and the same atoms of each slab alone, for up to three pairs of endings. The values are those of the pair with the highest work of separation less the cost of its two cuts, which is the potential's less what the bare slabs gain in DFT. Band edges are those of the unstrained bulk crystals in HSE06, plus any spin–orbit shift from r²SCAN in VASP, lined up by the atoms' potentials in each slab's middle, and followed to the interface along any field there.", "check_against_measurements": {"summary": "The valence offsets were compared with published measurements on 103 pairs, whatever face was measured, and the conduction offsets on 40, many of them derived from measured gaps. They were 0.91 and 0.93 eV off (root mean square). Half of the valence offsets were within 0.38 eV, but 19 missed by over 1 eV, and the worst by 3.9 eV. Sorted afterwards, those with a face that is said to be made neutral by a partly filled plane, or with a warning of a field, did no better than predicting no change, and those with a gap of over 6 eV were about 1.2 eV off. The work and the dipole are unchecked. About a fifth of the library was added after this comparison: most of its magnets, ordered alloys and semimetals, every crystal of over 24 atoms, and those with Pr, Nd or a noble gas.", "properties": {"valence offset": {"bar": "missed, with a mean error in a change of 0.92 eV, against a bar of 0.35 and 1.76 for predicting no change", "least_change_taken_as_resolved": "0.95 eV"}, "conduction offset": {"bar": "missed, with a mean error in a change of 0.70 eV, against a bar of 0.35 and 1.42 for predicting no change", "least_change_taken_as_resolved": "0.95 eV"}}}, "known_limit": "Our DFT code often warns that a k-mesh, which is shifted off Γ, lacks the crystal's symmetry. For 107 bulk crystals with that warning, the HSE06 gaps were within 0.1 eV of VASP's. Its effect on the slabs is untested.", "warnings": ["Nothing tests how far the two crystals would react in time, or whether this interface could be grown. Other faces, endings or oxygen contents can give very different values."], "caution": "Some of these results are doubtful; see the notes after them.", "substrate": {"formula": "RbGeI3", "space_group": "Pm-3m", "lattice_lengths_A": [5.826, 5.826, 5.826], "face": "(110)", "cells_in_the_ending": 1, "outer_planes_before_relaxing": "I, RbGeI at 2.1 Å (the cut goes through a plane of I₂, and leaves it partly filled, with I)", "on_the_relaxed_bare_face": "each element's outermost atom lies at a depth of 0.0 Å for I, 1.4 Å for Ge and 2.1 Å for Rb", "hse06_gap_eV": 0.36, "r2scan_rvv10_gap_without_spin_orbit_coupling_eV": 0.33, "spin_orbit_coupling_included": true, "bare_ionisation_energy_eV": 4.8, "bare_electron_affinity_eV": 4.44}, "film": {"formula": "BeSe", "space_group": "F-43m", "lattice_lengths_A": [5.156, 5.156, 5.156], "face": "(110)", "cells_in_the_ending": 1, "outer_planes_before_relaxing": "BeSe, BeSe at 1.8 Å", "on_the_relaxed_bare_face": "each element's outermost atom lies at a depth of 0.0 Å for Se and 0.6 Å for Be", "note": "The lattice lengths are the unstrained crystal's, and the bare levels the strained film's.", "hse06_gap_eV": 3.34, "r2scan_rvv10_gap_without_spin_orbit_coupling_eV": 3.06, "spin_orbit_coupling_included": true, "bare_ionisation_energy_eV": 6.29, "bare_electron_affinity_eV": 2.96}, "fit": "8 cells of BeSe(110) on 3 of RbGeI₃(110), with [001] along [1-11], in 144.0 Å² and 250 atoms; the film is strained by −2.1% and −2.1% in the plane and +1.2% along its normal", "values": {"valence_offset_eV": -1.29, "conduction_offset_eV": 1.68, "work_of_separation_J_per_m2": 0.24, "shortest_distance_across_A": 2.51, "interface_dipole_eV": 0.2, "alignment": "straddling (type I), with the lower conduction edge in RbGeI₃ and the higher valence edge in RbGeI₃"}, "standard_errors": {}, "definitions": {"valence_offset_eV": "The film's valence edge less the substrate's.", "conduction_offset_eV": "The film's conduction edge less the substrate's.", "work_of_separation_J_per_m2": "The energy to part the interface into two relaxed slabs, with the film still strained.", "shortest_distance_across_A": "The shortest distance between an atom of the substrate and one of the film.", "interface_dipole_eV": "How far joining raises the film's levels against the substrate's, from where a common vacuum level puts them."}, "search": ["the learned potential PET-MAD, with D3's dispersion, relaxed 32 placings, and has a work of separation of 0.24 J/m² for this one", "RbGeI₃ ends, before relaxing and in one cell of its face, in I, RbGeI at 2.1 Å (the cut goes through a plane of I₂, and leaves it partly filled, with I)", "BeSe ends, before relaxing and in one cell of its face, in BeSe, BeSe at 1.8 Å"], "other_endings": [], "bonding": "shortest distance across 2.51 Å (Be–I, the film's atom first); contacts within 1.17 times their covalent radii and 0.7 Å of both atoms' shortest: Be–I 2.8 per nm² at 2.51–2.75 Å, Se–Ge 0.7 per nm² at 2.67 Å, Se–Rb 0.7 per nm² at 3.70 Å", "structure": {"cell_A": [[5.826, 8.239, 0.0], [-11.652, 8.239, 0.0], [0.0, 0.0, 56.0]], "symbols": "I Rb Ge I I I Rb Ge I I I Rb Ge I I I Rb Ge I I I Rb Ge I I I Rb Ge I I I Rb Ge I I I Rb Ge I I I Rb Ge I I I Rb Ge I I I Rb Ge I I I Rb Ge I I I Rb Ge I I I Rb Ge I I I Rb Ge I I I Rb Ge I I I Rb Ge I I I Rb Ge I I Be Se Be Se Be Se Be Se Be Se Be Se Be Se Be Se Be Se Be Se Be Se Be Se Be Se Be Se Be Se Be Se Be Se Be Se Be Se Be Se Be Se Be Se Be Se Be Se Be Se Be Se Be Se Be Se Be Se Be Se Be Se Be Se Be Se Be Se Be Se Be Se Be Se Be Se Be Se Be Se Be Se Be Se Be Se Be Se Be Se Be Se Be Se Be Se Be Se Be Se Be Se Be Se Be Se Be Se Be Se Be Se Be Se Be Se Be Se Be Se Be Se Be Se Be Se Be Se Be Se Be Se Be Se Be Se Be Se Be Se Be Se Be Se Be Se Be Se Be Se Be Se Be Se Be Se Be Se Be Se", "substrate_atoms": 90, "positions_from_the_learned_potential_A": [[-2.89, 11.13, 6.69], [-5.82, 12.3, 8.77], [-2.86, 8.81, 8.1], [-5.86, 8.32, 8.14], [-2.92, 14.2, 10.25], [-2.91, 9.95, 10.63], [-5.83, 8.24, 12.48], [-2.91, 12.36, 12.48], [-5.83, 12.36, 12.48], [-2.91, 10.3, 14.54], [-2.91, 14.42, 14.54], [-5.83, 12.36, 16.6], [-2.91, 8.24, 16.6], [-5.83, 8.24, 16.6], [-2.91, 14.42, 18.66], [-2.91, 10.3, 18.66], [-5.83, 8.24, 20.72], [-2.91, 12.36, 20.72], [-5.83, 12.36, 20.72], [-2.91, 10.3, 22.78], [-2.91, 14.42, 22.78], [-5.83, 12.36, 24.84], [-2.91, 8.24, 24.84], [-5.83, 8.24, 24.84], [-3.14, 14.43, 26.96], [-2.92, 10.37, 26.75], [-5.65, 10.08, 28.84], [-8.39, 6.01, 30.05], [-5.22, 13.36, 30.34], [-8.58, 8.88, 30.38], [-8.72, 11.13, 6.69], [0.01, 4.06, 8.77], [-8.69, 8.81, 8.1], [-0.03, 0.08, 8.14], [2.91, 5.96, 10.25], [-8.73, 9.95, 10.63], [0.0, 0.0, 12.48], [-8.74, 12.36, 12.48], [0.0, 4.12, 12.48], [-8.74, 10.3, 14.54], [2.91, 6.18, 14.54], [-0.0, 4.12, 16.6], [-8.74, 8.24, 16.6], [0.0, 0.0, 16.6], [2.91, 6.18, 18.66], [-8.74, 10.3, 18.66], [0.0, 0.0, 20.72], [2.91, 4.12, 20.72], [-0.0, 4.12, 20.72], [-8.74, 10.3, 22.78], [2.91, 6.18, 22.78], [-0.0, 4.12, 24.84], [-8.74, 8.24, 24.84], [0.0, 0.0, 24.84], [3.08, 5.99, 26.81], [-8.65, 10.42, 26.79], [-0.0, 0.35, 28.53], [2.84, 4.65, 29.31], [0.2, 4.22, 29.17], [2.98, 7.23, 30.45], [-2.89, 2.89, 6.69], [0.01, 12.3, 8.77], [2.96, 8.81, 8.1], [-0.03, 8.32, 8.14], [-2.92, 5.96, 10.25], [2.92, 9.95, 10.63], [-0.0, 8.24, 12.48], [-2.91, 4.12, 12.48], [0.0, 12.36, 12.48], [2.91, 10.3, 14.54], [-2.91, 6.18, 14.54], [0.0, 12.36, 16.6], [2.91, 8.24, 16.6], [-0.0, 8.24, 16.6], [-2.91, 6.18, 18.66], [2.91, 10.3, 18.66], [-0.0, 8.24, 20.72], [-2.91, 4.12, 20.72], [0.0, 12.36, 20.72], [2.91, 10.3, 22.78], [-2.91, 6.18, 22.78], [0.0, 12.36, 24.84], [2.91, 8.24, 24.84], [-0.0, 8.24, 24.84], [-3.05, 6.07, 27.23], [2.98, 10.24, 26.96], [-0.09, 8.11, 28.55], [-3.83, 4.74, 29.55], [-0.25, 11.87, 28.67], [-5.19, 6.97, 30.5], [-6.25, 15.21, 48.74], [-5.38, 13.36, 49.31], [-6.03, 12.43, 47.39], [-11.14, 8.29, 47.31], [-6.04, 15.51, 45.47], [-5.32, 13.43, 45.5], [-6.04, 12.43, 43.66], [-11.14, 8.29, 43.66], [-6.04, 15.52, 41.81], [-5.32, 13.44, 41.81], [-6.04, 12.43, 39.97], [-11.14, 8.29, 39.97], [-6.04, 15.52, 38.12], [-5.32, 13.44, 38.12], [-6.04, 12.42, 36.28], [-11.15, 8.28, 36.28], [-6.06, 15.52, 34.42], [-5.34, 13.43, 34.42], [-6.11, 12.32, 32.68], [-11.24, 8.22, 32.55], [-9.16, 11.09, 48.74], [-8.29, 9.24, 49.31], [-8.94, 8.31, 47.39], [-8.23, 12.41, 47.31], [-8.95, 11.39, 45.47], [-8.24, 9.31, 45.5], [-8.95, 8.31, 43.66], [-8.23, 12.41, 43.66], [-8.95, 11.4, 41.81], [-8.23, 9.32, 41.81], [-8.95, 8.31, 39.97], [-8.23, 12.41, 39.97], [-8.95, 11.4, 38.12], [-8.23, 9.32, 38.12], [-8.95, 8.32, 36.27], [-8.23, 12.4, 36.26], [-8.92, 11.42, 34.36], [-8.23, 9.33, 34.42], [-9.08, 8.22, 32.73], [-8.28, 12.36, 32.46], [2.49, 9.03, 48.74], [3.36, 7.18, 49.31], [2.71, 6.26, 47.39], [-2.41, 2.11, 47.31], [2.7, 9.33, 45.47], [3.41, 7.25, 45.5], [2.7, 6.25, 43.66], [-2.41, 2.11, 43.66], [2.7, 9.34, 41.81], [3.42, 7.26, 41.81], [2.7, 6.25, 39.97], [-2.41, 2.11, 39.97], [2.7, 9.34, 38.12], [3.42, 7.26, 38.12], [2.7, 6.24, 36.29], [-2.4, 2.11, 36.28], [2.75, 9.33, 34.39], [3.4, 7.24, 34.43], [2.56, 6.13, 32.71], [-2.44, 2.07, 32.47], [-0.42, 4.91, 48.74], [0.45, 3.06, 49.31], [-0.2, 2.14, 47.39], [0.51, 6.23, 47.31], [-0.21, 5.21, 45.47], [0.5, 3.13, 45.5], [-0.21, 2.13, 43.66], [0.51, 6.23, 43.66], [-0.21, 5.22, 41.81], [0.51, 3.14, 41.81], [-0.21, 2.13, 39.97], [0.51, 6.23, 39.97], [-0.21, 5.22, 38.12], [0.51, 3.14, 38.12], [-0.2, 2.12, 36.31], [0.5, 6.22, 36.3], [-0.21, 5.22, 34.44], [0.53, 3.15, 34.48], [-0.41, 1.86, 33.06], [0.39, 6.13, 32.57], [-0.42, 11.09, 48.74], [0.45, 9.24, 49.31], [-0.2, 8.31, 47.39], [-5.32, 4.17, 47.31], [-0.21, 11.39, 45.47], [0.5, 9.31, 45.5], [-0.21, 8.31, 43.66], [-5.32, 4.17, 43.66], [-0.21, 11.4, 41.81], [0.51, 9.32, 41.81], [-0.21, 8.31, 39.97], [-5.32, 4.17, 39.97], [-0.21, 11.4, 38.12], [0.51, 9.32, 38.12], [-0.2, 8.29, 36.32], [-5.32, 4.17, 36.29], [-0.2, 11.39, 34.45], [0.54, 9.33, 34.5], [-0.38, 8.01, 33.1], [-5.38, 4.03, 32.55], [-3.34, 6.97, 48.74], [-2.46, 5.12, 49.31], [-3.12, 4.2, 47.39], [-2.41, 8.29, 47.31], [-3.13, 7.27, 45.47], [-2.41, 5.19, 45.5], [-3.12, 4.19, 43.66], [-2.41, 8.29, 43.66], [-3.12, 7.28, 41.81], [-2.41, 5.2, 41.81], [-3.12, 4.19, 39.97], [-2.41, 8.29, 39.97], [-3.12, 7.28, 38.12], [-2.41, 5.2, 38.12], [-3.13, 4.18, 36.32], [-2.4, 8.28, 36.28], [-3.1, 7.31, 34.39], [-2.41, 5.22, 34.49], [-3.33, 3.89, 33.08], [-2.39, 8.27, 32.47], [-3.34, 13.15, 48.74], [-2.46, 11.3, 49.31], [-3.12, 10.37, 47.39], [-8.23, 6.23, 47.31], [-3.13, 13.45, 45.47], [-2.41, 11.37, 45.5], [-3.12, 10.37, 43.66], [-8.23, 6.23, 43.66], [-3.12, 13.46, 41.81], [-2.41, 11.38, 41.81], [-3.12, 10.37, 39.97], [-8.23, 6.23, 39.97], [-3.12, 13.46, 38.12], [-2.41, 11.38, 38.12], [-3.14, 10.35, 36.32], [-8.23, 6.23, 36.28], [-3.16, 13.42, 34.48], [-2.4, 11.37, 34.5], [-3.31, 10.09, 33.04], [-8.2, 6.19, 32.68], [-6.25, 9.03, 48.74], [-5.38, 7.18, 49.31], [-6.03, 6.26, 47.39], [-5.32, 10.35, 47.31], [-6.04, 9.33, 45.47], [-5.32, 7.25, 45.5], [-6.04, 6.25, 43.66], [-5.32, 10.35, 43.66], [-6.04, 9.34, 41.81], [-5.32, 7.26, 41.81], [-6.04, 6.25, 39.97], [-5.32, 10.35, 39.97], [-6.04, 9.34, 38.12], [-5.32, 7.26, 38.12], [-6.03, 6.25, 36.28], [-5.33, 10.34, 36.27], [-6.03, 9.36, 34.37], [-5.29, 7.28, 34.44], [-6.01, 6.09, 32.76], [-5.34, 10.29, 32.47]], "relaxed_positions_A": [[-2.89, 11.13, 6.69], [-5.82, 12.3, 8.77], [-2.86, 8.81, 8.1], [-5.86, 8.32, 8.14], [-2.92, 14.2, 10.25], [-2.91, 9.95, 10.63], [-5.83, 8.24, 12.48], [-2.91, 12.36, 12.48], [-5.83, 12.36, 12.48], [-2.91, 10.3, 14.54], [-2.91, 14.42, 14.54], [-5.83, 12.36, 16.6], [-2.91, 8.24, 16.6], [-5.83, 8.24, 16.6], [-2.91, 14.42, 18.66], [-2.91, 10.3, 18.66], [-5.83, 8.24, 20.72], [-2.91, 12.36, 20.72], [-5.83, 12.36, 20.72], [-2.91, 10.3, 22.78], [-2.91, 14.42, 22.78], [-5.83, 12.36, 24.84], [-2.91, 8.24, 24.84], [-5.83, 8.24, 24.84], [-3.1, 14.45, 26.97], [-2.91, 10.35, 26.76], [-5.69, 10.08, 28.8], [-8.36, 6.04, 30.01], [-5.21, 13.37, 30.31], [-8.59, 8.89, 30.36], [-8.72, 11.13, 6.69], [0.01, 4.06, 8.77], [-8.69, 8.81, 8.1], [-0.03, 0.08, 8.14], [2.91, 5.96, 10.25], [-8.73, 9.95, 10.63], [0.0, 0.0, 12.48], [-8.74, 12.36, 12.48], [0.0, 4.12, 12.48], [-8.74, 10.3, 14.54], [2.91, 6.18, 14.54], [0.0, 4.12, 16.6], [-8.74, 8.24, 16.6], [0.0, 0.0, 16.6], [2.91, 6.18, 18.66], [-8.74, 10.3, 18.66], [0.0, 0.0, 20.72], [2.91, 4.12, 20.72], [0.0, 4.12, 20.72], [-8.74, 10.3, 22.78], [2.91, 6.18, 22.78], [0.0, 4.12, 24.84], [-8.74, 8.24, 24.84], [0.0, 0.0, 24.84], [3.09, 5.98, 26.82], [-8.7, 10.41, 26.77], [-0.0, 0.34, 28.49], [2.87, 4.65, 29.32], [0.23, 4.22, 29.19], [2.99, 7.22, 30.44], [-2.89, 2.89, 6.69], [0.01, 12.3, 8.77], [2.96, 8.81, 8.1], [-0.03, 8.32, 8.14], [-2.92, 5.96, 10.25], [2.92, 9.95, 10.63], [0.0, 8.24, 12.48], [-2.91, 4.12, 12.48], [0.0, 12.36, 12.48], [2.91, 10.3, 14.54], [-2.91, 6.18, 14.54], [0.0, 12.36, 16.6], [2.91, 8.24, 16.6], [0.0, 8.24, 16.6], [-2.91, 6.18, 18.66], [2.91, 10.3, 18.66], [0.0, 8.24, 20.72], [-2.91, 4.12, 20.72], [0.0, 12.36, 20.72], [2.91, 10.3, 22.78], [-2.91, 6.18, 22.78], [0.0, 12.36, 24.84], [2.91, 8.24, 24.84], [0.0, 8.24, 24.84], [-3.04, 6.07, 27.22], [2.97, 10.23, 26.96], [-0.08, 8.11, 28.53], [-3.81, 4.74, 29.55], [-0.24, 11.88, 28.68], [-5.19, 6.99, 30.47], [-6.25, 15.21, 48.76], [-5.37, 13.35, 49.33], [-6.03, 12.43, 47.41], [-11.14, 8.29, 47.33], [-6.04, 15.51, 45.49], [-5.32, 13.43, 45.52], [-6.03, 12.42, 43.67], [-11.14, 8.29, 43.67], [-6.03, 15.51, 41.83], [-5.32, 13.44, 41.83], [-6.03, 12.42, 39.98], [-11.14, 8.29, 39.98], [-6.03, 15.51, 38.14], [-5.32, 13.44, 38.14], [-6.04, 12.42, 36.29], [-11.15, 8.27, 36.29], [-6.06, 15.52, 34.42], [-5.34, 13.43, 34.43], [-6.11, 12.32, 32.68], [-11.24, 8.22, 32.55], [-9.16, 11.09, 48.76], [-8.29, 9.23, 49.33], [-8.94, 8.31, 47.41], [-8.23, 12.41, 47.33], [-8.95, 11.39, 45.49], [-8.24, 9.31, 45.52], [-8.95, 8.3, 43.67], [-8.23, 12.41, 43.67], [-8.95, 11.39, 41.83], [-8.23, 9.32, 41.83], [-8.95, 8.3, 39.98], [-8.23, 12.41, 39.98], [-8.95, 11.39, 38.14], [-8.23, 9.32, 38.14], [-8.95, 8.32, 36.28], [-8.24, 12.4, 36.27], [-8.92, 11.41, 34.37], [-8.23, 9.33, 34.42], [-9.08, 8.22, 32.73], [-8.28, 12.36, 32.46], [2.49, 9.03, 48.76], [3.36, 7.17, 49.33], [2.71, 6.25, 47.41], [-2.4, 2.11, 47.33], [2.7, 9.33, 45.49], [3.42, 7.25, 45.52], [2.71, 6.24, 43.67], [-2.4, 2.11, 43.67], [2.71, 9.33, 41.83], [3.42, 7.26, 41.83], [2.71, 6.24, 39.98], [-2.4, 2.11, 39.98], [2.71, 9.33, 38.14], [3.42, 7.26, 38.14], [2.7, 6.24, 36.29], [-2.4, 2.1, 36.29], [2.74, 9.33, 34.4], [3.4, 7.24, 34.44], [2.56, 6.14, 32.71], [-2.44, 2.07, 32.47], [-0.42, 4.91, 48.76], [0.45, 3.06, 49.33], [-0.2, 2.13, 47.41], [0.51, 6.23, 47.33], [-0.21, 5.21, 45.49], [0.5, 3.13, 45.52], [-0.21, 2.12, 43.67], [0.51, 6.23, 43.67], [-0.21, 5.21, 41.83], [0.51, 3.14, 41.83], [-0.21, 2.12, 39.98], [0.51, 6.23, 39.98], [-0.21, 5.21, 38.14], [0.51, 3.14, 38.14], [-0.2, 2.11, 36.32], [0.5, 6.22, 36.31], [-0.21, 5.21, 34.45], [0.53, 3.15, 34.49], [-0.4, 1.87, 33.05], [0.39, 6.13, 32.57], [-0.42, 11.09, 48.76], [0.45, 9.23, 49.33], [-0.2, 8.31, 47.41], [-5.32, 4.17, 47.33], [-0.21, 11.39, 45.49], [0.5, 9.31, 45.52], [-0.21, 8.3, 43.67], [-5.32, 4.17, 43.67], [-0.21, 11.39, 41.83], [0.51, 9.32, 41.83], [-0.21, 8.3, 39.98], [-5.32, 4.17, 39.98], [-0.21, 11.39, 38.14], [0.51, 9.32, 38.14], [-0.2, 8.29, 36.33], [-5.32, 4.17, 36.3], [-0.2, 11.39, 34.45], [0.54, 9.33, 34.51], [-0.38, 8.02, 33.1], [-5.37, 4.04, 32.54], [-3.34, 6.97, 48.76], [-2.46, 5.11, 49.33], [-3.11, 4.19, 47.41], [-2.4, 8.29, 47.33], [-3.12, 7.27, 45.49], [-2.41, 5.19, 45.52], [-3.12, 4.18, 43.67], [-2.4, 8.29, 43.67], [-3.12, 7.27, 41.83], [-2.4, 5.2, 41.83], [-3.12, 4.18, 39.98], [-2.4, 8.29, 39.98], [-3.12, 7.27, 38.14], [-2.4, 5.2, 38.14], [-3.13, 4.18, 36.33], [-2.4, 8.28, 36.29], [-3.1, 7.3, 34.4], [-2.41, 5.21, 34.5], [-3.32, 3.9, 33.07], [-2.39, 8.26, 32.48], [-3.34, 13.15, 48.76], [-2.46, 11.29, 49.33], [-3.11, 10.37, 47.41], [-8.23, 6.23, 47.33], [-3.12, 13.45, 45.49], [-2.41, 11.37, 45.52], [-3.12, 10.36, 43.67], [-8.23, 6.23, 43.67], [-3.12, 13.45, 41.83], [-2.4, 11.38, 41.83], [-3.12, 10.36, 39.98], [-8.23, 6.23, 39.98], [-3.12, 13.45, 38.14], [-2.4, 11.38, 38.14], [-3.14, 10.35, 36.33], [-8.23, 6.23, 36.29], [-3.16, 13.42, 34.47], [-2.4, 11.37, 34.5], [-3.31, 10.09, 33.04], [-8.2, 6.19, 32.67], [-6.25, 9.03, 48.76], [-5.37, 7.17, 49.33], [-6.03, 6.25, 47.41], [-5.32, 10.35, 47.33], [-6.04, 9.33, 45.49], [-5.32, 7.25, 45.52], [-6.03, 6.24, 43.67], [-5.32, 10.35, 43.67], [-6.03, 9.33, 41.83], [-5.32, 7.26, 41.83], [-6.03, 6.24, 39.98], [-5.32, 10.35, 39.98], [-6.03, 9.33, 38.14], [-5.32, 7.26, 38.14], [-6.03, 6.25, 36.29], [-5.33, 10.34, 36.28], [-6.03, 9.35, 34.37], [-5.29, 7.27, 34.44], [-6.01, 6.1, 32.74], [-5.34, 10.29, 32.47]], "largest_force_eV_per_A": 0.023}, "notes_on_the_results": {"warnings": ["RbGeI₃'s bare levels, and so the dipole, are those of its partly filled plane, and may be far from a real surface's. So may the line-up, where the crystals hardly bond.", "The joined cell has rearranged, moving an atom of I in RbGeI₃ by 2.8 Å, and another search could end elsewhere."]}, "run_times": ["structure search with the learned potential PET-MAD and D3 (250 atoms): 721 s on 16 vCPUs (AMD EPYC).", "r²SCAN+rVV10 potentials and edges of a bulk crystal in our DFT code, 2 runs (2 to 5 atoms): 5 to 12 s each on 16 vCPUs (Intel Xeon).", "HSE06 band edges of a bulk crystal in our DFT code, 2 runs (2 to 5 atoms): 9 to 18 s each on 16 vCPUs (AMD EPYC).", "r²SCAN+rVV10 relaxation of a slab in our DFT code, 3 runs (90 to 250 atoms): 129 to 702 s each on 16 vCPUs (AMD EPYC, Intel Xeon).", "r²SCAN+rVV10 single point of a slab in our DFT code, 3 runs (90 to 250 atoms): 130 to 403 s each on 16 vCPUs (AMD EPYC, Intel Xeon)."]}